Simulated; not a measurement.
{"formula": "Ca2GdRuO6", "space_group": "Pc", "property": "Bader charges", "method": {"name": "r²SCAN, with Bader's analysis of the density", "program": "our DFT code", "known_error": "In our tests on over 100 crystals, our DFT code's and VASP's mean charges of an element differed by 0.01 e in the median, and by about 0.3 e at most, in perchlorates, where our DFT code's match a calculation with all the electrons."}, "notes": ["Sites are numbered by element in the order of the structure's list, and are given only where an element's atoms differ by 0.05 e or more.", "A Bader charge is not an oxidation state: in a salt it's usually smaller, and in an alloy it also counts how the atoms share the space.", "Our own script averages the atoms' charges, and gives any maximum of the density on a bond between two like atoms of a non-metal or metalloid to those atoms.", "The remaining notes are on the crystal's structure and ground state.", "r²SCAN can choose the wrong magnetic order, or give one to a crystal that really has none."], "caution": "The crystal's structure or ground state is in some doubt; see the notes after the results.", "values": {"mean_charges_e": {"Ca": 1.58, "Gd": 2.15, "Ru": 2.13, "O": -1.24}, "charges_of_unlike_sites_e": {"Ca1": 1.6, "Ca2": 1.55}, "mean_basin_volumes_Å3": {"Ca": 11.4, "Gd": 14.6, "Ru": 9.7, "O": 13.4}}, "structure": {"cell": {"a": 5.499, "b": 5.825, "c": 9.692, "beta": 124.65}, "sites": [["Ca", "2a", 0, 0.1897, 0], ["Ca", "2a", 0.2644, 0.2433, 0.7463], ["Gd", "2a", 0.5293, 0.3159, 0.491], ["Ru", "2a", 0.7631, 0.2492, 0.2456], ["O", "2a", 0.1201, 0.1943, 0.4735], ["O", "2a", 0.4191, 0.3079, 0.0183], ["O", "2a", 0.5279, 0.0779, 0.3029], ["O", "2a", 0.6606, 0.4743, 0.819], ["O", "2a", 0.8517, 0.0364, 0.6727], ["O", "2a", 0.9957, 0.4322, 0.1932]], "relaxed_in": "r²SCAN", "starting_structure": "a guess, made by putting other elements into another crystal's structure, and relaxing or resizing it with learned potentials"}, "ground_state": {"method": "r²SCAN", "program": "our DFT code", "energy_above_hull_meV_per_atom": 0, "magnetic_order": "antiferromagnetic"}, "notes_on_the_results": {"notes": ["The remaining notes are on the crystal's structure and ground state.", "Without a U, the gap in r²SCAN of a compound with moments on an open d shell can be several times too narrow.", "The ground state leaves out spin–orbit coupling, which is strong on Ru, and can change or remove the moments, and with them the order and any gap."]}, "run_times": {"this_property": ["Our DFT code, r²SCAN single point with Bader charges (20 atoms, 150 k-points, spin-polarised): 2.8 min on 16 vCPUs (Intel Xeon)."]}}